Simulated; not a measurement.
{"material": "amorphous Si₅₇Al₄₃ oxynitride with 36% N", "family": "silicate, aluminate and oxynitride glasses", "design": {"Al": 43, "Mg": 0, "Sr": 0, "La": 0, "Y": 0, "Sc": 0, "Ta": 0, "Ti": 0, "nitrogen": 36}, "nominal_atomic_percent": {"Si": 22.68, "Al": 17.11, "O": 38.53, "N": 21.67}, "method": "One small cell of this glass, which a learned potential quenched from the melt. r²SCAN in the DFT code relaxed the atoms without spin, in a cell whose volume the potential had set, and HSE06 was run on the result. A gap lies between a cell's highest filled and lowest empty levels at Γ, so tail and defect states count. The formation energy is from the elements' crystals and O₂ and N₂ molecules, with no correction. The quench is many orders of magnitude faster than any real melt's, and the glass has no hydrogen or pores, so a deposited film may be denser or lighter. This composition may crystallise, unmix or lose nitrogen when it is really melted.", "check_against_measurements": "None of these values has been checked against measurements.", "atoms_in_the_cell": {"Al": 14, "N": 18, "O": 32, "Si": 19}, "shows_crystalline_order": false, "formation_energy_ev_per_atom": -2.229, "r2scan_gap_ev": 3.482, "hse06_gap_ev": 4.385, "relaxation": {"converged": true, "steps": 5, "energy_change_ev": -0.102, "largest_force_left_ev_per_angstrom": 0.042}, "structure_from_the_learned_potential": {"cubic_cell_side_angstrom": 9.987, "positions_angstrom": {"Al": [[4.05, 7.827, 0.615], [9.875, 4.118, 4.767], [9.244, 0.973, 5.856], [0.715, 8.676, 5.592], [3.69, 2.175, 7.694], [3.594, 0.822, 0.384], [9.116, 5.215, 0.922], [9.981, 6.344, 3.534], [4.312, 8.96, 3.108], [2.5, 7.414, 8.254], [6.689, 4.672, 9.813], [3.112, 5.679, 3.965], [0.228, 0.113, 0.811], [2.23, 5.756, 6.272]], "N": [[7.897, 3.715, 1.003], [3.488, 4.64, 2.578], [5.195, 6.979, 1.758], [1.363, 5.364, 4.624], [8.494, 7.024, 7.781], [2.613, 3.087, 8.914], [2.708, 5.643, 8.001], [7.45, 4.349, 8.234], [4.852, 4.795, 0.063], [9.206, 4.419, 6.461], [6.593, 8.998, 8.044], [8.855, 4.842, 3.33], [0.916, 7.827, 9.116], [9.085, 1.201, 1.768], [2.157, 7.751, 6.346], [3.151, 9.737, 4.33], [4.023, 8.116, 8.867], [4.393, 0.815, 8.668]], "O": [[4.611, 8.943, 6.415], [2.619, 6.896, 0.931], [1.431, 3.317, 1.381], [7.535, 6.209, 0.653], [4.625, 3.849, 7.598], [1.723, 0.93, 0.201], [5.884, 6.352, 6.955], [8.059, 1.91, 6.712], [9.598, 9.293, 6.929], [0.83, 8.778, 1.668], [8.324, 0.165, 4.319], [3.811, 2.137, 1.509], [0.954, 0.495, 5.35], [2.287, 2.322, 3.679], [8.961, 9.405, 9.45], [0.218, 6.383, 1.688], [9.782, 2.343, 9.491], [7.265, 8.065, 5.521], [3.067, 1.871, 6.13], [6.444, 3.968, 5.795], [9.788, 5.168, 9.292], [7.29, 2.481, 3.317], [3.783, 7.394, 4.139], [9.881, 7.829, 4.377], [9.542, 2.319, 4.481], [6.096, 4.718, 2.623], [7.723, 7.722, 2.879], [5.921, 9.365, 3.596], [3.913, 9.405, 1.442], [7.286, 1.314, 9.71], [6.78, 8.853, 0.746], [3.933, 5.208, 5.527]], "Si": [[1.378, 2.575, 9.909], [7.518, 3.994, 2.729], [8.452, 2.181, 0.491], [2.811, 3.098, 2.321], [5.28, 4.904, 6.45], [7.741, 3.504, 6.777], [8.602, 1.533, 3.342], [9.535, 8.307, 8.276], [7.31, 8.775, 4.093], [7.285, 9.69, 9.443], [4.84, 9.29, 8.023], [1.14, 7.466, 0.811], [3.585, 4.518, 8.864], [3.435, 8.465, 5.42], [2.424, 1.174, 4.842], [6.813, 7.425, 1.538], [7.008, 7.587, 7.054], [4.813, 5.26, 1.733], [8.894, 5.297, 7.937]]}}, "structure_relaxed_by_dft": {"cubic_cell_side_angstrom": 9.987, "positions_angstrom": {"Al": [[4.053, 7.835, 0.603], [9.874, 4.12, 4.772], [9.244, 0.961, 5.867], [0.752, 8.686, 5.583], [3.713, 2.172, 7.692], [3.608, 0.836, 0.368], [9.118, 5.221, 0.913], [9.959, 6.362, 3.532], [4.295, 8.981, 3.096], [2.508, 7.424, 8.245], [6.656, 4.649, 9.804], [3.119, 5.668, 3.986], [0.242, 0.107, 0.816], [2.215, 5.751, 6.295]], "N": [[7.903, 3.723, 0.997], [3.478, 4.64, 2.589], [5.177, 6.986, 1.777], [1.359, 5.366, 4.636], [8.508, 7.007, 7.759], [2.64, 3.066, 8.931], [2.67, 5.638, 8.027], [7.442, 4.332, 8.239], [4.83, 4.802, 0.075], [9.203, 4.398, 6.469], [6.588, 8.971, 8.047], [8.85, 4.841, 3.341], [0.927, 7.842, 9.118], [9.095, 1.216, 1.765], [2.171, 7.745, 6.348], [3.126, 9.736, 4.328], [4.03, 8.118, 8.858], [4.416, 0.815, 8.657]], "O": [[4.611, 8.978, 6.397], [2.624, 6.905, 0.949], [1.428, 3.311, 1.373], [7.533, 6.222, 0.658], [4.633, 3.867, 7.613], [1.72, 0.928, 0.187], [5.904, 6.347, 6.938], [8.052, 1.896, 6.715], [9.618, 9.281, 6.928], [0.835, 8.777, 1.684], [8.317, 0.17, 4.311], [3.805, 2.135, 1.519], [0.97, 0.523, 5.396], [2.264, 2.333, 3.68], [8.948, 9.378, 9.449], [0.229, 6.371, 1.687], [9.781, 2.351, 9.478], [7.266, 8.059, 5.517], [3.078, 1.908, 6.124], [6.442, 3.944, 5.798], [9.791, 5.168, 9.284], [7.287, 2.486, 3.297], [3.789, 7.395, 4.139], [9.923, 7.851, 4.366], [9.525, 2.31, 4.487], [6.094, 4.729, 2.611], [7.716, 7.721, 2.882], [5.906, 9.372, 3.601], [3.912, 9.409, 1.425], [7.297, 1.301, 9.702], [6.759, 8.858, 0.746], [3.933, 5.211, 5.549]], "Si": [[1.385, 2.565, 9.9], [7.513, 4.0, 2.723], [8.459, 2.189, 0.479], [2.803, 3.096, 2.321], [5.292, 4.898, 6.45], [7.739, 3.49, 6.783], [8.595, 1.535, 3.34], [9.541, 8.292, 8.275], [7.296, 8.778, 4.086], [7.288, 9.675, 9.439], [4.841, 9.29, 8.006], [1.144, 7.467, 0.811], [3.583, 4.511, 8.856], [3.438, 8.461, 5.415], [2.436, 1.192, 4.84], [6.796, 7.428, 1.544], [7.017, 7.578, 7.051], [4.795, 5.266, 1.739], [8.88, 5.273, 7.948]]}}, "run_times": ["a learned potential's quench at 7 K/ps in LAMMPS, 4 melts to a run, 4 runs (397 to 402 atoms): 5,010 to 5,038 s each on 4 vCPUs (AMD EPYC).", "a learned potential's quench of 6 small cells in LAMMPS (78 atoms): 215 s on 4 vCPUs (AMD EPYC).", "r²SCAN relaxation, 6 runs (78 to 83 atoms): 15 to 22 s each on 16 vCPUs (AMD EPYC, Intel Xeon).", "r²SCAN single point, 6 runs (78 to 83 atoms): 5 to 7 s each on 16 vCPUs (AMD EPYC, Intel Xeon).", "HSE06 single point, 6 runs (78 to 83 atoms): 11 to 36 s each on 16 vCPUs (AMD EPYC, Intel Xeon)."]}